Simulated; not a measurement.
{"material": "P-4m2 Si₃Ge(110) [diamond structure (100)] on Pca2₁ Bi₂WO₆(010)", "family": "junctions of semiconductors and insulators", "design": {"substrate": "Bi2WO6", "film": "Si3Ge", "fit": 1}, "method": "Our DFT code. r²SCAN+rVV10 with PAW at 480 eV and a dipole correction, on two stoichiometric slabs that meet at one interface, in vacuum. A metal's slab is about 12 Å thick, and another's about 18 to 22 Å, or less in the densest crystals. The learned potential PET-MAD, with D3, thins the strained film, relaxes each slab's far face, and searches the placings of a few stored endings. It moves a magnetic metal, and some other magnets, only as a whole, and those thin as a usual metal does. For up to three pairs of endings, DFT then relaxes up to 6 Å on each side of the interface, with the rest of the film rigid, and the same atoms of each slab alone. The values are those of the pair with the highest work of separation less the cost of its two cuts, which is the potential's less what the bare slabs gain in DFT. Band edges are the unstrained bulk crystals' in HSE06, plus spin–orbit shifts from r²SCAN in VASP where an element is as heavy as Cu (in a magnet, only with Se, Br, Te or I). They are lined up by the atoms' potentials in each slab's middle, and followed to the interface along any field there. Where a metal's carriers enter r²SCAN's own bands, they are read just behind the relaxed atoms. The crystals were relaxed once beforehand in VASP's r²SCAN+rVV10, and PET-MAD ranked their faces.", "check_against_measurements": {"summary": "The valence offsets were compared with published measurements on 103 pairs, whatever face was measured, and the conduction offsets on 40, many of them derived from measured gaps. They were 0.91 and 0.93 eV off (root mean square). Half of the valence offsets were within 0.38 eV, but 19 missed by over 1 eV, and the worst by 3.9 eV. Sorted afterwards, those with a face that is said to be made neutral by a partly filled plane, or with a warning of a field, did no better than predicting no change, and those with a gap of over 6 eV were about 1.2 eV off. The work and the dipole are unchecked. About a fifth of the library was added after this comparison: most of its magnets, ordered alloys and semimetals, every crystal of over 24 atoms, and those with Pr, Nd or a noble gas.", "properties": {"valence offset": {"bar": "missed, with a mean error in a change of 0.92 eV, against a bar of 0.35 and 1.76 for predicting no change", "least_change_taken_as_resolved": "0.95 eV"}, "conduction offset": {"bar": "missed, with a mean error in a change of 0.70 eV, against a bar of 0.35 and 1.42 for predicting no change", "least_change_taken_as_resolved": "0.95 eV"}}}, "no_result": "The band edges of bulk Bi₂WO₆ couldn't be calculated, so no DFT was run on the interface. The electrons did not reach self-consistency.", "run_times": ["r²SCAN+rVV10 potentials and edges of a bulk crystal in our DFT code, 2 runs (4 to 36 atoms): 4 to 12 s each on 16 vCPUs (AMD EPYC).", "HSE06 band edges of a bulk crystal in our DFT code (36 atoms): 23 s on 60 vCPUs (AMD EPYC).", "HSE06 band edges of a bulk crystal in our DFT code (4 atoms): 7 s on 16 vCPUs (AMD EPYC).", "structure search with the learned potential PET-MAD and D3 (112 atoms): 447 s on 16 vCPUs (AMD EPYC)."]}